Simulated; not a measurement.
{"material": "amorphous Ge₂₅As₁₆Si₁₃Se₄₆", "family": "chalcogenide glasses", "design": {"Ge": 25, "As": 16, "Sb": 0, "Si": 13, "Ga": 0, "chalcogens": {"Se": 100}}, "nominal_atomic_percent": {"Ge": 25, "As": 16, "Si": 13, "Se": 46.0}, "method": "One small cell of this glass, which a learned potential quenched from the melt. r²SCAN-D3 in the DFT code relaxed the atoms without spin, in a cell whose volume the potential had set, and HSE06 was run on the result. A gap lies between a cell's highest filled and lowest empty levels at Γ. The gap without tail states leaves about four orbitals per hundred atoms out of each band. The formation energy is from the elements' crystals, with no correction. The quench is many orders of magnitude faster than any real melt's, and the glass has no hydrogen or pores, so a deposited film may be denser or lighter. This composition may crystallise or unmix when it is really melted. In tests r²SCAN-D3 lowered the potential's resting cells by 20 to 75 meV/atom, so the potential's structures are approximate.", "check_against_measurements": "None of these values has been checked against measurements.", "atoms_in_the_cell": {"As": 12, "Ge": 19, "Se": 35, "Si": 10}, "shows_crystalline_order": false, "formation_energy_ev_per_atom": -0.154, "r2scan_gap_ev": 0.889, "r2scan_gap_without_tail_states_ev": 1.536, "hse06_gap_ev": 1.273, "hse06_gap_without_tail_states_ev": 1.986, "relaxation": {"converged": true, "steps": 18, "energy_change_ev": -1.485, "largest_force_left_ev_per_angstrom": 0.058}, "structure_from_the_learned_potential": {"cubic_cell_side_angstrom": 12.923, "positions_angstrom": {"As": [[3.547, 7.925, 0.695], [11.661, 5.162, 6.861], [12.494, 1.926, 9.485], [11.678, 8.92, 1.362], [12.375, 3.245, 5.475], [1.35, 4.317, 4.381], [12.246, 12.156, 12.834], [4.742, 5.363, 5.87], [9.388, 9.806, 1.353], [12.26, 5.691, 10.742], [5.949, 8.153, 0.38], [9.994, 0.416, 2.931]], "Ge": [[7.221, 2.333, 11.999], [6.604, 12.869, 8.794], [6.09, 9.796, 11.288], [9.181, 2.436, 8.234], [3.296, 12.497, 7.86], [2.316, 5.302, 6.42], [9.807, 5.472, 10.919], [8.152, 0.029, 12.136], [9.425, 10.222, 3.872], [0.914, 3.667, 1.598], [3.624, 5.443, 0.044], [9.114, 3.141, 10.585], [7.573, 5.912, 7.713], [9.318, 4.382, 6.78], [3.535, 7.608, 3.122], [0.268, 6.335, 3.533], [9.911, 12.144, 0.726], [1.576, 7.597, 6.704], [7.648, 5.172, 0.99]], "Se": [[10.566, 9.276, 10.631], [3.519, 8.467, 7.787], [8.854, 3.391, 4.635], [4.904, 9.123, 4.313], [2.137, 11.424, 5.942], [7.148, 8.084, 6.784], [5.48, 11.262, 7.54], [5.064, 1.212, 10.216], [7.316, 1.47, 7.151], [3.767, 10.613, 11.009], [4.248, 3.971, 2.01], [8.062, 12.255, 3.798], [11.09, 2.125, 11.449], [1.385, 1.06, 3.411], [4.656, 12.802, 3.349], [12.456, 8.43, 7.657], [0.697, 6.138, 1.205], [11.032, 1.014, 7.815], [1.052, 8.93, 11.137], [2.0, 4.3, 8.543], [7.91, 2.853, 1.37], [6.088, 5.923, 12.149], [2.05, 10.665, 1.957], [11.388, 3.199, 1.793], [7.097, 6.284, 3.047], [5.55, 4.896, 8.325], [8.665, 6.996, 9.519], [3.71, 1.674, 6.488], [8.415, 11.888, 9.999], [6.236, 11.753, 0.195], [2.956, 0.915, 0.017], [11.681, 11.699, 3.913], [10.829, 6.384, 3.789], [9.603, 6.266, 0.242], [1.298, 8.347, 4.344]], "Si": [[4.995, 7.76, 6.158], [4.92, 5.638, 3.351], [2.79, 12.822, 2.038], [12.705, 10.993, 1.946], [12.141, 9.848, 12.145], [12.317, 7.941, 9.89], [4.499, 12.576, 11.818], [2.995, 0.291, 4.889], [10.857, 4.074, 3.809], [12.605, 4.303, 8.855]]}}, "structure_relaxed_by_dft": {"cubic_cell_side_angstrom": 12.923, "positions_angstrom": {"As": [[3.611, 7.895, 0.793], [11.896, 5.115, 6.907], [12.561, 1.991, 9.652], [11.519, 8.839, 1.254], [12.497, 3.094, 5.601], [1.584, 4.043, 4.589], [12.037, 12.241, 12.82], [4.694, 5.681, 5.983], [9.241, 9.749, 1.279], [12.196, 5.753, 10.744], [6.007, 8.092, 0.376], [9.733, 0.31, 2.984]], "Ge": [[6.916, 2.466, 12.221], [6.576, 12.859, 8.689], [6.257, 9.656, 11.25], [9.163, 2.483, 8.445], [3.163, 12.591, 7.654], [2.281, 5.276, 6.576], [9.735, 5.418, 10.977], [7.942, 0.129, 12.198], [9.417, 9.969, 3.814], [0.228, 3.782, 0.583], [3.533, 5.371, 0.293], [9.001, 3.076, 10.84], [7.853, 6.088, 7.726], [9.529, 4.415, 6.984], [3.858, 7.711, 3.192], [0.526, 6.047, 3.564], [9.729, 12.083, 0.728], [1.713, 7.641, 6.744], [7.712, 5.164, 1.151]], "Se": [[10.592, 9.351, 10.447], [3.548, 8.722, 7.774], [8.96, 3.493, 4.839], [5.051, 9.371, 4.366], [1.976, 11.541, 5.684], [7.349, 8.183, 6.698], [5.455, 11.484, 7.213], [5.023, 1.092, 10.109], [7.45, 1.494, 7.175], [3.897, 10.406, 10.724], [4.243, 4.011, 2.296], [7.994, 11.993, 3.984], [11.127, 2.246, 11.579], [1.288, 1.165, 3.025], [4.517, 12.765, 3.052], [12.627, 8.555, 7.666], [0.831, 6.091, 1.227], [11.047, 1.069, 8.088], [1.02, 8.976, 11.268], [2.143, 4.454, 8.786], [7.874, 2.883, 1.58], [6.13, 5.818, 12.356], [1.821, 10.599, 1.821], [11.337, 2.992, 1.979], [7.21, 6.374, 3.178], [5.793, 4.845, 7.903], [8.458, 7.04, 9.772], [3.564, 1.779, 6.167], [8.373, 12.075, 10.049], [6.109, 11.592, 0.112], [2.804, 0.707, 12.615], [11.52, 11.681, 3.809], [11.104, 6.287, 3.885], [9.734, 6.128, 0.349], [1.558, 8.162, 4.29]], "Si": [[5.13, 8.054, 6.243], [5.074, 5.643, 3.526], [2.641, 12.748, 1.794], [12.487, 10.929, 1.809], [12.021, 9.914, 12.143], [12.385, 8.012, 9.913], [4.429, 12.366, 11.6], [2.851, 0.358, 4.596], [11.013, 3.998, 3.978], [12.723, 4.3, 8.958]]}}, "run_times": ["a learned potential's quench at 0.5 K/ps in LAMMPS, 4 melts to a run, 4 runs (400 atoms): 5,300 to 5,446 s each on 4 vCPUs (AMD EPYC).", "a learned potential's quench of 6 small cells in LAMMPS (78 atoms): 207 s on 4 vCPUs (AMD EPYC).", "r²SCAN-D3 relaxation, 6 runs (76 to 83 atoms): 64 to 1,057 s each on 16 vCPUs (AMD EPYC, Intel Xeon).", "r²SCAN-D3 single point, 6 runs (76 to 83 atoms): 10 to 14 s each on 16 vCPUs (AMD EPYC).", "HSE06 single point, 6 runs (76 to 83 atoms): 29 to 66 s each on 16 vCPUs (AMD EPYC, Intel Xeon)."]}